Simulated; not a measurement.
{"formula": "Ba2Ca2P2S", "space_group": "I4/mmm", "property": "Seebeck coefficient against doping and temperature", "of": {"carriers": "holes"}, "method": {"name": "Boltzmann equation at a constant relaxation time, on HSE06's bands with spin–orbit coupling, as our own script fitted them to its levels and r²SCAN's", "program": "The DFT code and BoltzTraP2 26.3.1", "known_error": "In our tests on 16 doped crystals with gaps under 1 eV in r²SCAN, it missed 66 measured coefficients by 20 μV/K in the median, and nine in ten by under 70. Our checks add no k-points between the lines that a note describes, so a value can occasionally be off by several times what they show, above all where many bands cross near an edge, as in a supercell."}, "notes": ["Each mass is that of one parabolic band with as many holes and the same conductivity or Seebeck coefficient.", "The values without an axis are for grains of all orientations side by side.", "While one sign of carrier conducts, the coefficient depends on how the relaxation time changes with energy, and not on its length. The second set of values has scattering in proportion to the density of states, which in doped crystals missed measurements by more, nearly always falling short, and sometimes had the wrong sign.", "The highest power factor is sought among the dopings of 10¹⁷ to 10²¹ per cm³ that give the coefficient the carriers' own sign, and leave the Fermi level within 0.5 eV of the gap.", "Doping only moves the Fermi level in the static crystal's bands, which is crude at 10²¹ per cm³. Phonon drag and polarons are left out, and whether the crystal can be so doped or so heated isn't calculated."], "caution": "Some of these results are doubtful; see the notes after them.", "values": {"net_doping_per_cm3": [1e+18, 1e+19, 1e+20, 1e+21], "seebeck_coefficient_microvolt_per_K": {"300 K": [563, 365, 171, 48], "600 K": [644, 446, 251, 94], "900 K": [664, 503, 308, 134]}, "seebeck_coefficient_with_scattering_by_density_of_states_microvolt_per_K": {"300 K": [542, 343, 145, -5], "600 K": [597, 399, 201, 20], "900 K": [427, 441, 246, 60]}, "seebeck_coefficient_by_axis_microvolt_per_K": {"a": {"300 K": [null, null, null, 70], "600 K": [682, 484, 289, 121], "900 K": [672, 538, 342, 160]}, "c": {"300 K": [549, 351, 154, 9], "600 K": [611, 413, 216, 44], "900 K": [653, 460, 263, 83]}}, "conductivity_over_relaxation_time_1e18_per_ohm_m_s": {"300 K": [0.039, 0.39, 3.8, 27], "600 K": [0.033, 0.33, 3.2, 23], "900 K": [0.026, 0.25, 2.5, 19]}, "conductivity_over_relaxation_time_by_axis_1e18_per_ohm_m_s": {"a": {"300 K": [null, null, null, 26], "600 K": [0.023, 0.23, 2.3, 22], "900 K": [0.022, 0.21, 2.1, 19]}, "c": {"300 K": [0.076, 0.75, 7.0, 29], "600 K": [0.053, 0.53, 4.9, 24], "900 K": [0.035, 0.34, 3.2, 19]}}, "undoped_seebeck_coefficient_microvolt_per_K": {"600 K": -328, "900 K": -262}, "undoped_seebeck_coefficient_with_scattering_by_density_of_states_microvolt_per_K": {"600 K": -864, "900 K": -591}, "undoped_seebeck_coefficient_by_axis_microvolt_per_K": {"a": {"600 K": -620, "900 K": -419}, "c": {"600 K": 694, "900 K": 486}}, "undoped_conductivity_over_relaxation_time_1e18_per_ohm_m_s": {"600 K": 0.00013, "900 K": 0.0086}, "undoped_conductivity_over_relaxation_time_by_axis_1e18_per_ohm_m_s": {"a": {"600 K": 0.00015, "900 K": 0.011}, "c": {"600 K": 8.8e-05, "900 K": 0.0045}}, "undoped_carriers_of_each_sign_per_cm3": {"600 K": 1300000000000000.0, "900 K": 9.9e+16}, "fermi_level_below_the_valence_band_top_eV": {"300 K": [-0.11, -0.05, 0.02, 0.18], "600 K": [-0.28, -0.16, -0.03, 0.15], "900 K": [-0.47, -0.29, -0.11, 0.11]}, "conductivity_mass_in_electron_masses": {"300 K": [0.72, 0.72, 0.74, 1.1], "600 K": [0.86, 0.86, 0.89, 1.2], "900 K": [1.1, 1.1, 1.1, 1.5]}, "seebeck_mass_in_electron_masses": {"300 K": [1.7, 1.7, 1.6, 1.6], "600 K": [1.6, 1.6, 1.6, 1.7], "900 K": [1.7, 1.7, 1.7, 1.7]}, "highest_power_factor_over_relaxation_time_1e10_W_per_m_K2_s": {"300 K": 11, "600 K": 24, "900 K": 36}, "doping_at_that_power_factor_per_cm3": {"300 K": 1e+20, "600 K": 3e+20, "900 K": 6e+20}, "seebeck_coefficient_at_that_power_factor_microvolt_per_K": {"300 K": 165, "600 K": 157, "900 K": 167}, "gap_of_these_bands_eV": 1.13}, "structure": {"cell": {"a": 5.068, "c": 16.823}, "sites": [["Ba", "4e", 0, 0, 0.1817], ["Ca", "4c", 0, 0.5, 0], ["P", "4e", 0, 0, 0.3751], ["S", "2a", 0, 0, 0]], "relaxed_in": "r²SCAN+rVV10", "starting_structure": "a guess, made by putting other elements into a structure that a learned potential had relaxed, and scaling its cell"}, "ground_state": {"method": "r²SCAN+rVV10", "program": "dft", "energy_above_hull_meV_per_atom": 208, "magnetic_order": "none"}, "notes_on_the_results": {"notes": ["The bands are r²SCAN's, corrected by a fit to HSE06's own levels at 55 k-points. Near the edges the fit misses a point that is left out of it by about 3 meV, on average.", "The bands have a gap of 1.13 eV, against a gap of 0.79 eV in r²SCAN with spin–orbit coupling.", "Within 0.3 eV of their top, the valence bands have maxima at a point near k = (0.08, 0.08, 0) (one valley), at the zone-boundary point k = (0, 0, 1) (one valley, 0.02 eV lower), at the zone-boundary point k = (0, 0, 1) (one valley, 0.11 eV lower), at a point near k = (0, 0, 0.19) (2 valleys, 0.17 eV lower) and further off at other points. Here k is in the reciprocal axes of the conventional cell. Valleys with a barrier of under 15 meV between them count as one. Where two bands cross, the interpolation can make the crossing look like a valley.", "The sums count the calculated bands' states within 1.2 eV of the band edges, with BoltzTraP2's limit on the Fermi function's argument (fd._FD_XMAX) set to 60. For the second set, our script finds the mean squared velocity at each energy in bins of 0.005 meV, on up to eight randomly shifted k-meshes.", "BoltzTraP2 interpolated the bands from 309 k-points that symmetry leaves distinct, and misses further points near the edges by about 1 meV. The crystal's lattice planes lie up to 8.4 Å apart, so each k-point near a band edge was put on a line of 12 across the zone, at right angles to those planes. As a check, the sums were repeated with lines of half as many, and with a Fourier series that is smoother from one line to the next, each time with other random shifts. That changes the given tables of Seebeck coefficients and conductivities by 5% or less, with a coefficient's size taken as at least 86 μV/K and at most 500. Any that it changes by over 5%, or doesn't give, is null, as is an axis's coefficient wherever its conductivity is. So is any mass or power factor that rests on one, or itself changes by over 10%, or whose best doping isn't settled.", "The undoped crystal's own electrons and holes change the coefficient by 10 μV/K or more up to 10¹⁸ per cm³ at 900 K, and the second set's often at heavier doping and lower temperature too. Those values hang on the gap, and on giving electrons and holes the same relaxation time.", "The undoped values hang on the gap, and the coefficient above all on the assumption that electrons and holes have the same relaxation time. At 600 and 900 K they hold only for a perfect crystal, since a real one's defects can outnumber so few carriers. At 300 K so few carriers cross the gap that they aren't given.", "The remaining notes are on the crystal's structure and ground state.", "At its size, the gap in r²SCAN+rVV10 is typically 20 to 40% too narrow, by our tests, and can be under half the real one."]}, "run_times": {"this_property": ["r²SCAN single point, 2 runs (7 atoms): 8 s (75 k-points) and 10 s (243 k-points) on 4 vCPUs (AMD EPYC).", "r²SCAN single point with band energies, 2 runs (7 atoms, 100 k-points): 9 s (bands at 10 k-points) and 14 s (bands at 62 k-points) on 4 vCPUs (AMD EPYC).", "r²SCAN+SOC single point with band energies, 3 runs (7 atoms, 100 k-points): from 16 s (bands at 51 k-points) to 24 s (bands at 69 k-points) on 16 vCPUs (Intel Xeon), summing to 58 s.", "r²SCAN+SOC single point with band energies (7 atoms, 100 k-points, bands at 8 k-points): 18 s on 4 vCPUs (Intel Xeon).", "Gaussian-process model of a hybrid's correction to the bands, 3 runs: 1 to 2 s each on 4 vCPUs (Intel Xeon), summing to 4 s.", "HSE06+SOC single point with band energies, 2 runs (7 atoms, 32 k-points, light settings): 83 s (bands at 20 k-points) and 1.7 min (bands at 27 k-points) on 16 vCPUs (Intel Xeon).", "r²SCAN+SOC single point with band energies (7 atoms, 100 k-points, bands at 189 k-points): 2.3 min on 16 vCPUs (Intel Xeon).", "BoltzTraP2, band interpolation and Boltzmann transport, 3 runs (7 atoms, 8 bands): from 7 s (249 irreducible k-points) to 8 s (309 irreducible k-points) on 4 vCPUs (AMD EPYC), summing to 23 s.", "BoltzTraP2, band interpolation and search for valleys (7 atoms, 8 bands, 126 irreducible k-points): 3 s on 4 vCPUs (AMD EPYC).", "Together these used 1.8 vCPU-hours."]}}